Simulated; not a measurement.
{"material": "I4/mmm CaO₂(001) on Fm-3m Mg₂Si(111)", "family": "junctions of semiconductors and insulators", "design": {"substrate": "Mg2Si", "film": "CaO2", "fit": 1}, "method": "One abrupt interface between two stoichiometric slabs in vacuum, at 0 K, with the film strained to the substrate. Indices are on the axes of each space group's standard setting. Each crystal was relaxed beforehand in r²SCAN+rVV10 in VASP. The learned potential PET-MAD ranked its faces and endings, and with D3 chose the arrangement, and but for magnetic metals and some other magnets set the film's thinning and inner displacements and each slab's far face, which DFT holds as they are. r²SCAN+rVV10 in our DFT code (PAW, 480 eV, dipole correction) relaxed up to 6 Å on each side of the interface, and the same atoms of each slab alone, for up to three pairs of endings. The values are those of the pair with the highest work of separation less the cost of its two cuts, which is the potential's less what the bare slabs gain in DFT. Band edges are those of the unstrained bulk crystals in HSE06, plus any spin–orbit shift from r²SCAN in VASP, lined up by the atoms' potentials in each slab's middle, and followed to the interface along any field there.", "check_against_measurements": {"summary": "The valence offsets were compared with published measurements on 103 pairs, whatever face was measured, and the conduction offsets on 40, many of them derived from measured gaps. They were 0.91 and 0.93 eV off (root mean square). Half of the valence offsets were within 0.38 eV, but 19 missed by over 1 eV, and the worst by 3.9 eV. Sorted afterwards, those with a face that is said to be made neutral by a partly filled plane, or with a warning of a field, did no better than predicting no change, and those with a gap of over 6 eV were about 1.2 eV off. The work and the dipole are unchecked. About a fifth of the library was added after this comparison: most of its magnets, ordered alloys and semimetals, every crystal of over 24 atoms, and those with Pr, Nd or a noble gas.", "properties": {"valence offset": {"bar": "missed, with a mean error in a change of 0.92 eV, against a bar of 0.35 and 1.76 for predicting no change", "least_change_taken_as_resolved": "0.95 eV"}, "conduction offset": {"bar": "missed, with a mean error in a change of 0.70 eV, against a bar of 0.35 and 1.42 for predicting no change", "least_change_taken_as_resolved": "0.95 eV"}}}, "known_limit": "Our DFT code often warns that a k-mesh, which is shifted off Γ, lacks the crystal's symmetry. For 107 bulk crystals with that warning, the HSE06 gaps were within 0.1 eV of VASP's. Its effect on the slabs is untested.", "warnings": ["Nothing tests how far the two crystals would react in time, or whether this interface could be grown. Other faces, endings or oxygen contents can give very different values."], "caution": "Some of these results are doubtful; see the notes after them.", "substrate": {"formula": "Mg2Si", "space_group": "Fm-3m", "lattice_lengths_A": [6.322, 6.322, 6.322], "face": "(111)", "cells_in_the_ending": 1, "outer_planes_before_relaxing": "Mg, Si at 0.9 Å, Mg at 1.8 Å", "on_the_relaxed_bare_face": "each element's outermost atom lies at a depth of 0.0 Å for Mg and 0.7 Å for Si", "hse06_gap_eV": 0.54, "r2scan_rvv10_gap_without_spin_orbit_coupling_eV": 0.4, "spin_orbit_coupling_included": false, "bare_ionisation_energy_eV": 3.44, "bare_electron_affinity_eV": 2.9}, "film": {"formula": "CaO2", "space_group": "I4/mmm", "lattice_lengths_A": [3.273, 3.273, 6.634], "face": "(001)", "cells_in_the_ending": 1, "outer_planes_before_relaxing": "O, Ca at 0.8 Å, O at 1.5 Å", "on_the_relaxed_bare_face": "each element's outermost atom lies at a depth of 0.0 Å for O and 0.8 Å for Ca", "note": "The lattice lengths are the unstrained crystal's, and the bare levels the strained film's.", "hse06_gap_eV": 5.11, "r2scan_rvv10_gap_without_spin_orbit_coupling_eV": 3.51, "spin_orbit_coupling_included": false, "bare_ionisation_energy_eV": 6.41, "bare_electron_affinity_eV": 1.3}, "fit": "5 cells of CaO₂(001) on 3 of Mg₂Si(111), with [110] along [10-1], in 51.9 Å² and 153 atoms; the film is strained by +0.4% and −3.4% in the plane and +1.7% along its normal", "values": {"valence_offset_eV": -3.51, "conduction_offset_eV": 1.07, "work_of_separation_J_per_m2": 5.34, "shortest_distance_across_A": 1.67, "interface_dipole_eV": -0.53, "alignment": "straddling (type I), with the lower conduction edge in Mg₂Si and the higher valence edge in Mg₂Si"}, "standard_errors": {}, "definitions": {"valence_offset_eV": "The film's valence edge less the substrate's.", "conduction_offset_eV": "The film's conduction edge less the substrate's.", "work_of_separation_J_per_m2": "The energy to part the interface into two relaxed slabs, with the film still strained.", "shortest_distance_across_A": "The shortest distance between an atom of the substrate and one of the film.", "interface_dipole_eV": "How far joining raises the film's levels against the substrate's, from where a common vacuum level puts them."}, "search": ["the learned potential PET-MAD, with D3's dispersion, relaxed 32 placings, and has a work of separation of 5.74 J/m² for this one", "Mg₂Si ends, before relaxing and in one cell of its face, in Mg, Si at 0.9 Å, Mg at 1.8 Å", "CaO₂ ends, before relaxing and in one cell of its face, in O, Ca at 0.8 Å, O at 1.5 Å"], "other_endings": [], "bonding": "shortest distance across 1.67 Å (O–Si, the film's atom first); contacts within 1.17 times their covalent radii and 0.7 Å of both atoms' shortest: O–Si 7.7 per nm² at 1.67–1.77 Å, O–Mg 19.3 per nm² at 1.96–2.15 Å", "structure": {"cell_A": [[4.47, 0.0, 0.0], [-2.235, 11.614, 0.0], [0.0, 0.0, 57.6]], "symbols": "Mg Si Mg Mg Si Mg Mg Si Mg Mg Si Mg Mg Si Mg Mg Si Mg Mg Si Mg Mg Si Mg Mg Si Mg Mg Si Mg Mg Si Mg Mg Si Mg Mg Si Mg Mg Si Mg Mg Si Mg Mg Si Mg Mg Si Mg Mg Si Mg Mg Si Mg Mg Si Mg Mg Si Mg O Ca O O Ca O O Ca O O Ca O O Ca O O Ca O O Ca O O Ca O O Ca O O Ca O O Ca O O Ca O O Ca O O Ca O O Ca O O Ca O O Ca O O Ca O O Ca O O Ca O O Ca O O Ca O O Ca O O Ca O O Ca O O Ca O O Ca O O Ca O O Ca O O Ca O", "substrate_atoms": 63, "positions_from_the_learned_potential_A": [[0.0, 2.58, 6.98], [0.0, 0.0, 7.66], [2.24, 1.29, 8.65], [0.0, 0.0, 10.43], [2.24, 1.29, 11.36], [-0.0, 2.58, 12.26], [2.24, 1.29, 14.08], [0.0, 2.58, 14.99], [0.0, 0.0, 15.9], [0.0, 2.58, 17.73], [0.0, 0.0, 18.64], [2.24, 1.29, 19.55], [0.0, 0.0, 21.38], [2.24, 1.29, 22.29], [0.0, 2.58, 23.2], [2.24, 1.29, 25.03], [0.03, 2.6, 25.9], [2.22, 11.6, 26.64], [0.06, 2.62, 28.65], [0.27, 0.08, 29.18], [2.32, 0.97, 30.52], [2.24, 6.45, 6.98], [2.24, 3.87, 7.66], [0.0, 5.16, 8.65], [2.24, 3.87, 10.43], [0.0, 5.16, 11.36], [2.24, 6.45, 12.26], [-0.0, 5.16, 14.08], [2.24, 6.45, 14.99], [2.24, 3.87, 15.9], [2.24, 6.45, 17.73], [2.24, 3.87, 18.64], [-0.0, 5.16, 19.55], [2.24, 3.87, 21.38], [-0.0, 5.16, 22.29], [2.24, 6.45, 23.2], [-0.0, 5.16, 25.03], [2.19, 6.45, 26.07], [2.28, 3.84, 26.92], [2.4, 6.17, 29.02], [2.37, 3.53, 29.77], [0.57, 5.06, 30.91], [0.0, 10.33, 6.98], [0.0, 7.74, 7.66], [2.24, 9.03, 8.65], [0.0, 7.74, 10.43], [2.24, 9.03, 11.36], [-0.0, 10.32, 12.26], [2.24, 9.03, 14.08], [0.0, 10.32, 14.99], [-0.0, 7.74, 15.9], [0.0, 10.32, 17.73], [-0.0, 7.74, 18.64], [2.24, 9.03, 19.55], [-0.0, 7.74, 21.38], [2.24, 9.03, 22.29], [0.0, 10.32, 23.2], [2.24, 9.03, 25.03], [-0.01, 10.31, 25.86], [-0.05, 7.77, 26.93], [0.22, 10.37, 28.59], [-0.22, 7.86, 29.62], [1.68, 9.21, 30.96], [1.23, 2.35, 50.62], [3.46, 2.36, 49.8], [1.23, 2.36, 49.11], [3.45, 2.37, 47.21], [1.22, 2.36, 46.45], [3.46, 2.36, 45.71], [1.22, 2.36, 43.84], [3.46, 2.36, 43.09], [1.22, 2.36, 42.33], [3.46, 2.36, 40.47], [1.22, 2.36, 39.71], [3.46, 2.36, 38.96], [1.22, 2.36, 37.1], [3.45, 2.38, 36.16], [1.21, 2.48, 35.6], [3.42, 2.37, 33.5], [1.17, 2.45, 33.26], [3.08, 4.91, 30.59], [1.23, 7.0, 50.62], [-1.01, 7.0, 49.8], [1.23, 7.0, 49.11], [-1.02, 7.01, 47.21], [1.22, 7.01, 46.45], [-1.01, 7.01, 45.71], [1.22, 7.01, 43.84], [-1.01, 7.01, 43.09], [1.22, 7.01, 42.33], [-1.01, 7.01, 40.47], [1.22, 7.01, 39.71], [-1.01, 7.01, 38.96], [1.22, 7.01, 37.1], [-1.01, 7.03, 36.11], [1.22, 7.09, 35.6], [-1.02, 7.0, 33.64], [1.21, 7.02, 33.3], [-0.85, 8.81, 30.83], [3.46, 4.68, 50.62], [1.23, 4.68, 49.8], [3.46, 4.68, 49.11], [1.22, 4.69, 47.21], [3.46, 4.69, 46.45], [1.22, 4.68, 45.71], [3.46, 4.68, 43.84], [1.22, 4.69, 43.09], [3.46, 4.68, 42.33], [1.22, 4.68, 40.47], [3.46, 4.69, 39.71], [1.22, 4.68, 38.96], [3.46, 4.68, 37.1], [1.22, 4.7, 36.67], [3.44, 4.71, 35.6], [1.01, 4.76, 32.78], [3.28, 4.7, 33.31], [1.04, 6.99, 30.4], [3.46, 0.03, 50.62], [1.23, 0.04, 49.8], [3.46, 0.04, 49.11], [1.22, 0.04, 47.21], [3.46, 0.04, 46.45], [1.22, 0.04, 45.71], [3.46, 0.04, 43.84], [1.22, 0.04, 43.09], [3.46, 0.04, 42.33], [1.22, 0.04, 40.47], [3.46, 0.04, 39.71], [1.22, 0.04, 38.96], [3.46, 0.04, 37.1], [1.23, 0.07, 36.52], [3.48, 0.02, 35.59], [1.35, 0.03, 33.66], [3.57, 0.08, 33.28], [1.27, 0.35, 32.16], [-1.01, 9.32, 50.62], [1.23, 9.33, 49.8], [-1.01, 9.33, 49.11], [1.22, 9.33, 47.21], [-1.01, 9.33, 46.45], [1.22, 9.33, 45.71], [-1.01, 9.33, 43.84], [1.22, 9.33, 43.09], [-1.01, 9.33, 42.33], [1.22, 9.33, 40.47], [-1.01, 9.33, 39.71], [1.22, 9.33, 38.96], [-1.01, 9.33, 37.1], [1.23, 9.33, 36.62], [-0.99, 9.44, 35.59], [1.37, 9.34, 32.87], [-0.88, 9.25, 33.27], [1.32, 11.04, 30.3]], "relaxed_positions_A": [[0.0, 2.58, 6.98], [0.0, 0.0, 7.66], [2.24, 1.29, 8.65], [0.0, 0.0, 10.43], [2.24, 1.29, 11.36], [0.0, 2.58, 12.26], [2.24, 1.29, 14.08], [0.0, 2.58, 14.99], [0.0, 0.0, 15.9], [0.0, 2.58, 17.73], [0.0, 0.0, 18.64], [2.24, 1.29, 19.55], [0.0, 0.0, 21.38], [2.24, 1.29, 22.29], [0.0, 2.58, 23.2], [2.24, 1.29, 25.03], [0.05, 2.6, 25.93], [2.21, 11.61, 26.69], [0.12, 2.58, 28.65], [0.26, 0.03, 29.29], [2.32, 1.04, 30.47], [2.24, 6.45, 6.98], [2.24, 3.87, 7.66], [0.0, 5.16, 8.65], [2.24, 3.87, 10.43], [0.0, 5.16, 11.36], [2.24, 6.45, 12.26], [0.0, 5.16, 14.08], [2.24, 6.45, 14.99], [2.24, 3.87, 15.9], [2.24, 6.45, 17.73], [2.24, 3.87, 18.64], [0.0, 5.16, 19.55], [2.24, 3.87, 21.38], [0.0, 5.16, 22.29], [2.24, 6.45, 23.2], [0.0, 5.16, 25.03], [2.18, 6.45, 26.1], [2.31, 3.87, 26.93], [2.44, 6.26, 29.08], [2.47, 3.57, 29.84], [0.61, 5.03, 30.9], [0.0, 10.33, 6.98], [0.0, 7.74, 7.66], [2.24, 9.03, 8.65], [0.0, 7.74, 10.43], [2.24, 9.03, 11.36], [0.0, 10.32, 12.26], [2.24, 9.03, 14.08], [0.0, 10.32, 14.99], [0.0, 7.74, 15.9], [0.0, 10.32, 17.73], [0.0, 7.74, 18.64], [2.24, 9.03, 19.55], [0.0, 7.74, 21.38], [2.24, 9.03, 22.29], [0.0, 10.32, 23.2], [2.24, 9.03, 25.03], [-0.02, 10.3, 25.88], [-0.06, 7.73, 26.95], [0.22, 10.33, 28.56], [-0.14, 7.91, 29.73], [1.72, 9.28, 30.95], [1.25, 2.37, 50.62], [3.48, 2.38, 49.8], [1.25, 2.38, 49.1], [3.48, 2.39, 47.21], [1.24, 2.39, 46.44], [3.48, 2.38, 45.7], [1.24, 2.38, 43.84], [3.48, 2.38, 43.08], [1.24, 2.38, 42.33], [3.48, 2.38, 40.46], [1.24, 2.38, 39.71], [3.48, 2.38, 38.95], [1.24, 2.38, 37.09], [3.47, 2.39, 35.98], [1.23, 2.54, 35.6], [3.45, 2.41, 33.62], [1.21, 2.48, 33.22], [3.1, 4.99, 30.68], [1.25, 7.02, 50.62], [-0.99, 7.02, 49.8], [1.25, 7.03, 49.1], [-0.99, 7.03, 47.21], [1.24, 7.03, 46.44], [-0.99, 7.03, 45.7], [1.24, 7.03, 43.84], [-0.99, 7.03, 43.08], [1.24, 7.03, 42.33], [-0.99, 7.03, 40.46], [1.24, 7.03, 39.71], [-0.99, 7.03, 38.95], [1.24, 7.03, 37.09], [-1.0, 7.04, 36.0], [1.24, 7.09, 35.59], [-1.0, 7.01, 33.69], [1.24, 7.05, 33.14], [-0.88, 8.7, 31.01], [3.48, 4.7, 50.62], [1.25, 4.7, 49.8], [3.48, 4.7, 49.1], [1.24, 4.71, 47.21], [3.48, 4.71, 46.44], [1.24, 4.71, 45.7], [3.48, 4.71, 43.84], [1.24, 4.71, 43.08], [3.48, 4.71, 42.33], [1.24, 4.71, 40.46], [3.48, 4.71, 39.71], [1.24, 4.71, 38.95], [3.48, 4.71, 37.09], [1.23, 4.72, 36.63], [3.45, 4.73, 35.6], [1.03, 4.77, 32.81], [3.3, 4.74, 33.25], [1.07, 6.96, 30.53], [3.48, 0.05, 50.62], [1.25, 0.06, 49.8], [3.48, 0.06, 49.1], [1.24, 0.06, 47.21], [3.48, 0.06, 46.44], [1.24, 0.06, 45.7], [3.48, 0.06, 43.84], [1.24, 0.06, 43.08], [3.48, 0.06, 42.33], [1.24, 0.06, 40.46], [3.48, 0.06, 39.71], [1.24, 0.06, 38.95], [3.48, 0.06, 37.09], [1.25, 0.11, 36.4], [3.49, -0.01, 35.6], [1.37, 0.05, 33.73], [3.6, 0.08, 33.11], [1.34, 0.39, 32.24], [-0.99, 9.34, 50.62], [1.25, 9.35, 49.8], [-0.99, 9.35, 49.1], [1.24, 9.35, 47.21], [-0.99, 9.35, 46.44], [1.24, 9.35, 45.7], [-0.99, 9.35, 43.84], [1.24, 9.35, 43.08], [-0.99, 9.35, 42.33], [1.24, 9.35, 40.46], [-0.99, 9.35, 39.71], [1.24, 9.35, 38.95], [-0.99, 9.35, 37.09], [1.25, 9.34, 36.55], [-0.98, 9.44, 35.6], [1.39, 9.37, 32.91], [-0.86, 9.28, 33.26], [1.4, 11.2, 30.59]], "largest_force_eV_per_A": 0.044}, "notes_on_the_results": {"warnings": ["In the slab of CaO₂, the elements' potentials have shifted from the bulk's by amounts that differ by 0.27 eV, and their mean places its edges.", "The joined cell has rearranged, moving an atom of O in CaO₂ by 3.0 Å, and another search could end elsewhere.", "The crystals have begun to react or mix, and the values include that. These atoms have lost at least half of their shortest bonds to their own crystal, and are bonded to the other: 4 O of CaO₂ (from O to Si) and 2 O of CaO₂ (from O to Mg)."]}, "run_times": ["structure search with the learned potential PET-MAD and D3 (153 atoms): 548 s on 16 vCPUs (AMD EPYC).", "r²SCAN+rVV10 potentials and edges of a bulk crystal in our DFT code, 2 runs (3 atoms): 4 to 5 s each on 16 vCPUs (AMD EPYC).", "HSE06 band edges of a bulk crystal in our DFT code, 2 runs (3 atoms): 6 to 7 s each on 16 vCPUs (AMD EPYC).", "r²SCAN+rVV10 relaxation of a slab in our DFT code, 3 runs (63 to 153 atoms): 62 to 782 s each on 16 vCPUs (AMD EPYC, Intel Xeon).", "r²SCAN+rVV10 single point of a slab in our DFT code, 3 runs (63 to 153 atoms): 44 to 153 s each on 16 vCPUs (AMD EPYC, Intel Xeon)."]}